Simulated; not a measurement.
{"formula": "Rb3P2Cl9", "space_group": "P-3m1", "property": "band gap", "method": {"name": "HSE06, without phonons or spin–orbit coupling, but for the values that name the coupling", "program": "dft", "known_error": "In our tests on 150 semiconductors to which it gave 1 to 4 eV, HSE06 missed the measured gap by 0.3 eV on average, and was up to about 1 eV too narrow in ionic ones."}, "notes": ["HSE06's band edges were sought on its k-mesh, at points where the ground state's bands lie at or near their edges, and where its own levels pointed to a narrower gap. So a place that symmetry doesn't fix is usually taken from those bands, and is only rough.", "Coordinates of k are in the reciprocal axes of the conventional cell."], "structure": {"cell": {"a": 7.062, "c": 8.585}, "sites": [["Rb", "1a", 0, 0, 0], ["Rb", "2d", "1/3", "2/3", 0.3143], ["P", "2d", "1/3", "2/3", 0.8072], ["Cl", "3e", 0.5, 0, 0], ["Cl", "6i", 0.1799, 0.8201, 0.6671]], "relaxed_in": "r²SCAN+rVV10", "starting_structure": "a guess, made by putting other elements into a structure that a learned potential had relaxed, and scaling its cell"}, "values": {"band_gap_eV": 2.54, "gap_type": "indirect", "valence_top_at": "Γ", "conduction_bottom_at": "near k = (0, 0.23, 0.37)", "least_direct_gap_eV": 2.59, "least_direct_gap_at": "Γ", "band_gap_with_spin_orbit_eV": 2.53}, "ground_state": {"method": "r²SCAN+rVV10", "program": "dft", "energy_above_hull_meV_per_atom": 7, "band_gap_eV": 1.97, "magnetic_order": "none"}, "notes_on_the_results": {"notes": ["The gap with spin–orbit coupling is HSE06's, less the 0.01 eV that the coupling takes from the gap in r²SCAN on this structure."]}, "run_times": {"this_property": ["HSE06 single point with band energies (14 atoms, 36 k-points, bands at 3 k-points): 30 s on 16 vCPUs (Intel Xeon).", "r²SCAN single point, 2 runs (14 atoms): 7 s (36 k-points) and 21 s (135 k-points) on 4 vCPUs (Intel Xeon).", "r²SCAN single point with band energies, 3 runs (14 atoms, 36 k-points): from 8 s (bands at 17 k-points) to 18 s (bands at 24 k-points) on 4 vCPUs (Intel Xeon), summing to 40 s.", "r²SCAN+SOC single point with band energies (14 atoms, 36 k-points, with a search for the band edges over many further k-points): 14 s on 16 vCPUs (Intel Xeon).", "Together these used 16 vCPU-minutes.", "Of these, the runs added for a study of the band edges with spin–orbit coupling (methods run: r²SCAN, r²SCAN+SOC) used 8.3 vCPU-minutes.", "A calculation may also rest on runs that weren't added for it."]}}